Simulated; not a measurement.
{"formula": "NpSbSe4", "space_group": "C2/m", "property": "orbital make-up of the electronic states", "method": {"name": "r²SCAN+rVV10, with Löwdin's projections of the states", "program": "our DFT code", "known_error": "In our tests on 61 crystals, our DFT code and VASP agreed within 0.05 eV on a centre and 1 point on a share nine times in ten, but another choice of orbitals often changes a share by 10 to 60% of itself, and typically moves a centre by 0.1 eV, or by 0.3 for an early metal's d and 0.7 for a metal's p."}, "notes": ["Our DFT code projects the states on free atoms' orbitals, made orthogonal by Löwdin's method, and our own script averages over energy, so counts and shares are approximate.", "A shell's centre is the mean energy of the middle 80% of its filled states, over all its element's atoms, and its marks are the means around their 10% and 90% points. Its count includes its share of the bonds, so a formally empty shell has one too.", "Energies are from the Fermi level, and states are counted down to −12 eV, or −17 for Np 6d, Sb 5s, Sb 5p and Se 4p. A shell may have gaps between its marks, so its centre is a mean and needn't be a level. Weight in a distant band can pull a mark far out, and the centre too.", "In reality the 5f states of Np are much changed by spin–orbit coupling and by correlation, which are left out, so their figures are only a rough guide.", "Densities of states are of both spins, and are converged to about 5%, except beside narrow peaks and in dips. Those at the Fermi level are averaged over about 0.1 eV, so beside a steep edge they take in its tail.", "The rest of the states lies in shells that aren't named, such as most elements' outer s, or in no orbital, as between the atoms. Most metals' empty p shells aren't projected on, so their neighbours' counts and shares take in part of that weight.", "The d shell of Np is wide enough to take in part of the neighbours' states, so its weight in the filled states and at the Fermi level can be too high.", "These states are calculated without spin–orbit coupling, which would split Sb 5p and Se 4p.", "The remaining notes are on the crystal's structure and ground state.", "A partly filled 5f shell has several states in r²SCAN, and a calculation can end in one that is up to 0.1 eV per atom above the lowest, with another gap and another ranking of the magnetic orders.", "The ground state's moments on neptunium are the spins alone, without the orbital moments that spin–orbit coupling brings. The real moments on neptunium, and their order, may be quite different, or they may vanish.", "r²SCAN puts the filled 5f levels of neptunium too high and the empty ones too low, which can close a gap.", "r²SCAN+rVV10 can give a metal moments that are too large, or that the real one lacks, and can choose the wrong order."], "values": {"filled_shells": {"Np 6d": {"electrons_per_atom": 2.3, "centre_eV": null, "lower_mark_eV": null, "upper_mark_eV": -1.1}, "Np 5f": {"electrons_per_atom": 3.9, "centre_eV": -1.0, "lower_mark_eV": -1.9, "upper_mark_eV": -0.6}, "Sb 5s": {"electrons_per_atom": 1.8, "centre_eV": -8.86, "lower_mark_eV": -13.5, "upper_mark_eV": -1.9}, "Sb 5p": {"electrons_per_atom": 2.5, "centre_eV": null, "lower_mark_eV": null, "upper_mark_eV": -2.6}, "Se 4p": {"electrons_per_atom": 4.3, "centre_eV": -2.22, "lower_mark_eV": -4.3, "upper_mark_eV": -0.9}}, "states_at_the_fermi_level_per_eV_per_atom": 0.47, "mean_states_per_eV_per_atom_in_ranges_from_the_fermi_level": {"−1.5 to 0 eV": 1.1, "−0.3 to 0 eV": 0.3, "0 to 0.3 eV": 0.47, "0 to 1.5 eV": 0.52}, "shares_at_the_fermi_level_percent": {"Se 4p": 54, "Sb 5s": 17, "Np 5f": 14, "Np 6d": 11, "Sb 5p": 2, "the rest": 2}, "states_at_the_fermi_level_per_eV_per_atom_of_its_element": {"Np 6d": 0.32, "Np 5f": 0.41, "Sb 5s": 0.48, "Sb 5p": 0.05, "Se 4p": 0.38}}, "structure": {"cell": {"a": 14.269, "b": 4.013, "c": 6.987, "beta": 120.11}, "sites": [["Np", "2a", 0, 0, 0], ["Sb", "2d", 0, 0.5, 0.5], ["Se", "4i", 0.129, 0, 0.7977], ["Se", "4i", 0.3738, 0, 0.6988]], "relaxed_in": "r²SCAN+rVV10", "starting_structure": "a guess, made by putting other elements into a known structure and scaling its cell"}, "ground_state": {"method": "r²SCAN+rVV10", "program": "our DFT code", "energy_above_hull_meV_per_atom": 135, "magnetic_order": "antiferromagnetic"}, "notes_on_the_results": {"notes": ["Part of Np 6d lies far down, among the s bands, which pull its lower mark down to −12.6 eV, and can pull its centre too, which comes out at −4.03 eV, so neither is given as a value.", "Part of Sb 5p lies far down, among the s bands, which pull its lower mark down to −11.9 eV, and can pull its centre too, which comes out at −4.65 eV, so neither is given as a value.", "Within 1.5 eV of the Fermi level the density of states, per eV and atom and averaged over about 0.1 eV, is highest (1.93) at −1.20 eV. It stays above half of that from −2.38 to −0.58 eV, which reaches beyond those 1.5 eV. Unaveraged, it is under 0.002, as in a gap or a very light band, from about +0.48 to +0.73 eV."]}, "run_times": {"this_property": ["Our DFT code, r²SCAN+rVV10 single point with density of states (12 atoms, 9×9×9 k-mesh, 17×17×17 k-mesh for the density of states, spin-polarised): 7.9 min on 16 vCPUs (Intel Xeon).", "Our DFT code, r²SCAN+rVV10 single point with density of states (12 atoms, 14×14×14 k-mesh, 17×17×17 k-mesh for the density of states, spin-polarised): 13 min on 32 vCPUs (Intel Xeon).", "Together these used 8.8 vCPU-hours."]}}